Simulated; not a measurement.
{"formula": "Cd2GeP4", "space_group": "Pnma", "property": "lattice thermal conductivity", "of": {"temperature_K": 600}, "method": {"name": "the phonons' Boltzmann equation with three-phonon, four-phonon and isotope scattering, and wave-like tunnelling between branches, on forces from r²SCAN", "program": "The DFT code, phono3py 4.13 and FourPhonon 1.3, with our own scripts for the force constants", "known_error": "In our test of r²SCAN near 300 K on 44 crystals that are bonded in three dimensions, it lay typically 13% above single crystals' measured values and 50% above polycrystals', and one in ten was off by a factor of 2."}, "notes": ["The crystal is taken as perfectly ordered, and any mixing of its elements on one kind of site, as in a solid solution, would usually lower the conductivity, and greatly if their masses differ widely.", "The conductivity is a mean over directions, for the perfect lattice as it is at 0 K, whether or not that survives to this temperature.", "The force constants were fitted to the forces in 50 randomly displaced supercells, with Born charges found by perturbation theory with r²SCAN.", "The strongest bonds set the cubic forces' share, which says little of a loosely held atom.", "The carriers' medians are weighted by the heat that each mode carries, and that of the free path needn't be the product of the other two. These medians follow whichever modes still carry the heat, so more scattering can raise them.", "The carriers' speed along a direction is only its part that way, and the figures that name no direction are of the mean.", "Branches are counted from the lowest at each wavevector.", "The phonons' mesh has 245 wavevectors, and a listed mode's share of the heat is that of all its equivalent wavevectors together. The modes nearest Γ also stand for the longer waves that the mesh misses, so their shares, and those of the lowest frequencies, depend on the mesh. The four-phonon rates are sampled at random, so the lifetime and share of a mode that is scattered mostly that way can be far off.", "Tunnelling between branches is in the conductivity, and is left out of the shares of the heat and of the medians.", "An element's sites are numbered in the order in which the structure lists them.", "Wavevectors q are in the reciprocal axes of the conventional cell."], "structure": {"cell": {"a": 7.056, "b": 7.043, "c": 12.35}, "sites": [["Cd", "8d", 0.0914, 0.0185, 0.1331], ["Ge", "4c", 0.418, 0.25, 0.9206], ["P", "4c", 0.0959, 0.25, 0.4168], ["P", "4c", 0.0992, 0.25, 0.9621], ["P", "8d", 0.0433, 0.5151, 0.6708]], "relaxed_in": "r²SCAN", "starting_structure": "a guess, made by putting other elements into another crystal's structure, and relaxing or resizing it with learned potentials"}, "values": {"conductivity_W_per_m_K": 2.2, "conductivity_by_axis_W_per_m_K": {"a": 1.5, "b": 3.2, "c": 2.0}, "isotopically_pure_conductivity_W_per_m_K": 2.3, "conductivity_in_100_nm_grains_W_per_m_K": 1.5, "conductivity_by_axis_within_one_100_nm_grain_W_per_m_K": {"a": 0.88, "b": 2.4, "c": 1.2}, "frequency_below_which_heat_is_carried_in_100_nm_grains_cm-1": {"50%": 45, "90%": 148}, "percent_of_heat_by_the_lowest_three_branches_in_100_nm_grains": 51, "lattice_thermal_diffusivity_mm2_per_s": 1.2, "isochoric_heat_capacity_MJ_per_m3_K": 1.83, "heat_carriers": {"median_free_path_nm": 42, "median_speed_km_per_s": 2.2, "median_lifetime_ps": 21, "percent_of_heat_capacity_that_carries_half_the_heat": 0.48}, "heat_carriers_along_the_best_direction": {"median_speed_km_per_s": 2.0, "median_lifetime_ps": 11, "percent_of_heat_capacity_that_carries_half_the_heat": 0.6}, "heat_carriers_along_the_worst_direction": {"median_speed_km_per_s": 1.6, "median_lifetime_ps": 28, "percent_of_heat_capacity_that_carries_half_the_heat": 0.11}, "frequency_below_which_heat_is_carried_cm-1": {"50%": 36, "90%": 118}, "percent_of_heat_by_frequency_cm-1": {"0 to 20": 21, "20 to 40": 37, "40 to 60": 15, "60 to 80": 6, "80 to 100": 3, "100 to 120": 9, "120 to 140": 2, "140 to 160": 2, "over 160": 5}, "percent_of_heat_by_branch": {"1": 24, "2": 24, "3": 18, "4": 3, "5": 1, "6": 1, "7 to 84": 28}, "modes_that_carry_the_most_heat": [{"branch": 3, "at": "q = (0, 1/7, 1/5)", "equivalent_wavevectors": 4, "frequency_cm-1": 41, "speed_km_per_s": 3.9, "lifetime_ps": 25, "percent_of_heat": 3.3}, {"branch": 2, "at": "q = (0, 1/7, 0)", "equivalent_wavevectors": 2, "frequency_cm-1": 17, "speed_km_per_s": 2.7, "lifetime_ps": 79, "percent_of_heat": 3.1}, {"branch": 3, "at": "q = (0, 0, 1/5)", "equivalent_wavevectors": 2, "frequency_cm-1": 27, "speed_km_per_s": 4.8, "lifetime_ps": 33, "percent_of_heat": 3.0}, {"branch": 3, "at": "q = (1/7, 0, 1/5)", "equivalent_wavevectors": 4, "frequency_cm-1": 38, "speed_km_per_s": 4.0, "lifetime_ps": 21, "percent_of_heat": 2.9}, {"branch": 2, "at": "q = (0, 0, 1/5)", "equivalent_wavevectors": 2, "frequency_cm-1": 14, "speed_km_per_s": 2.5, "lifetime_ps": 120, "percent_of_heat": 2.9}, {"branch": 3, "at": "q = (1/7, 0, 0)", "equivalent_wavevectors": 2, "frequency_cm-1": 28, "speed_km_per_s": 3.9, "lifetime_ps": 34, "percent_of_heat": 2.8}, {"branch": 2, "at": "q = (1/7, 0, 0)", "equivalent_wavevectors": 2, "frequency_cm-1": 16, "speed_km_per_s": 2.2, "lifetime_ps": 99, "percent_of_heat": 2.6}, {"branch": 1, "at": "q = (0, 1/7, 1/5)", "equivalent_wavevectors": 4, "frequency_cm-1": 19, "speed_km_per_s": 2.2, "lifetime_ps": 61, "percent_of_heat": 2.5}], "heat_capacity_weighted_anharmonic_linewidth_percent_of_frequency": 2.8, "cubic_forces_at_classical_thermal_displacements_percent_of_harmonic": 24, "four_phonon_percent_of_heat_carrying_phonons_scattering": 16, "tunnelling_percent_of_conductivity": 8}, "ground_state": {"method": "r²SCAN", "program": "dft", "energy_above_hull_meV_per_atom": 31, "magnetic_order": "none"}, "notes_on_the_results": {"notes": ["The conductivity would be 21% higher without four-phonon scattering, and unchanged in the relaxation-time approximation.", "Our own correction for the longest sound waves, which phono3py's mesh samples poorly, gives 16% of the conductivity.", "The grains' walls are taken to scatter every phonon. The conductivity in grains includes 0.18 W/(m K) of tunnelling, which was calculated again with the walls' scattering added to the modes' widths. The values by axis within one grain include tunnelling.", "Tunnelling isn't calculated again for the mean values without four-phonon scattering and with one isotope of each element, but is held at 0.18 W/(m K).", "By the fitted force constants, the lowest optical mode at Γ is 41 cm⁻¹, moving the atoms mostly along b, with 81% of its kinetic energy on Cd and 13% on P; and the lowest mode of the waves that double the cell, at q = (0, 0, 1/2), is 30 cm⁻¹, moving the atoms mostly along b, with 59% of its kinetic energy on Cd, 25% on P (13% on P3) and 15% on Ge. Under 40 cm⁻¹ the fit can be off by tens of cm⁻¹, and can hide a weak instability. A mode can be low because its atoms are heavy, so these shares needn't show which atom is held most loosely.", "A separate calculation of its harmonic spectrum, by frozen waves, found no imaginary mode at its own wavevectors.", "The remaining notes are on the crystal's structure and ground state.", "At its size, the gap in r²SCAN is typically 20 to 40% too narrow, by our tests, and can be under half the real one."]}, "run_times": {"this_property": ["Drawing of randomly displaced supercells: 2 s on 4 vCPUs (AMD EPYC).", "r²SCAN single point, 54 runs: from 13 s (84 atoms, 4 k-points) to 92 s (140 atoms, 3 k-points) on 16 vCPUs, summing to 32 min.", "r²SCAN DFPT permittivity and Born charges with their ground state (28 atoms, 48 k-points, 320-point k-mesh for the density and further k-points of its own for the field's response): 7.1 min on 16 vCPUs (AMD EPYC).", "phono3py and FourPhonon, phonon Boltzmann transport with three-phonon scattering and randomly sampled four-phonon processes, after a fit of force constants to given forces (28 atoms, 245 three-phonon q-points): 5.8 min on 16 vCPUs (Intel Xeon).", "Together these used 12 vCPU-hours."]}}